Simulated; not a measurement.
{"property": "local vibrational modes of a defect", "host": "diamond", "formula": "C", "defect": "F on a site of C", "symbol": "F_C", "charge": "-2", "space_group_of_the_host": "Fd-3m", "series": ["Local modes of an atom on a site of C in diamond", "Local modes of F_C in diamond, by charge", "Local modes of F_C(-2) across hosts"], "method": "Every value is calculated by DFT, and not measured, in the plane-wave PAW program VASP 6.6.1, and is in the meta-GGA r²SCAN unless it's under another method's name. The cell has 96 sites, on the lattice of r²SCAN in our DFT code, with one mean-value k-point, a cutoff of 500 eV and the PAW files C_GW_new and F_GW_new. Its charge has a uniform background, and its forces no correction for that. Each run began with a rough one in PBEsol, from neutral atoms, whose mismatch in charge can set off a BRMIX warning there. The form and spin that it starts from were the lowest at this charge in HSE06, in a search of many sites, shapes and spins in our DFT code, in which this charge is stable for some Fermi levels. That leaves out states whose carrier spreads into the host's bands. Such a search misses a lower form in about 4% of cases. r²SCAN relaxed that start, and moved the light atom (F#1) by ±0.02 Å along three axes. The other force constants began as the perfect supercell's in r²SCAN, with guessed springs for new bonds. Those that a local mode needs were then calculated, by further moves along it, until at least 95% of it lay along calculated moves. That analysis is by our own code. To compare methods, the screened hybrid HSE06 and the GGAs PBEsol and RPBE were each set to relax the defect in that cell, and to move one light atom there along its stiffest axis. All keep that one lattice. Each method's own would change its values. There is no dispersion term, spin–orbit coupling, temperature or zero-point expansion of the lattice.", "lab_check": "For modes of heavier atoms, r²SCAN passed a check against 45 measured lines in semiconductors, with none in an oxide. It found no mode for one. Its harmonic values of the rest were 2.0% off on average and 9% at worst, and its changes between defects in one host were 8% off, with the right sign in 269 of the 270 that were over 3%. HSE06 was about 2% off, and PBEsol and RPBE 3 to 4% too low. Over both H and heavier atoms, 45 isotope shifts were 4.6% off. Most of the measured lines were read in abstracts, reviews and tables, and no mode in a gap of the host's bands was among them.", "known_error": "In 95 defects in oxides, nitrides and other crystals with wide gaps, a cell of about twice this size changed local modes by 0.5% on average and 2.6% at most, but for one that relaxed otherwise. A 2×2×2 k-mesh changed those of about 120 defects by 0.2% on average and 3% at most. Harder PAW files at 950 eV changed 115 defects' modes by 0.5% on average and 7% at most. Moving every atom changed three defects' by at most 0.2%. A mode near a band's edge can count as local in one cell and not in another, and one can be missed if it's weakly localised, above all in a gap, or if it lies mostly on a displaced neighbour. Under 1,000 cm⁻¹ HSE06's values, which come from its forces, are now and then rough. ", "definitions": "A local mode here lies outside the perfect crystal's phonon bands (over 1% above their top, or in a gap and 2.5% clear of them), and has at least 30% of its kinetic energy on the light atoms and their neighbours. The defect's other atoms may have modes of their own, which are given apart, and only where they were calculated and lie over 2% above the bands. The point group is that of the atoms within about 3 Å of the defect, to 0.05 Å. Modes that it makes degenerate are given as one, at their mean, since the cell's shape and its k-points can split them, and can lower the point group too. Wavenumbers are harmonic unless they're called anharmonic, and are for each element's commonest isotope. Whether a mode shows in infrared absorption or Raman scattering isn't calculated. A light atom's force constants and own wavenumbers are with every other atom held, along its three principal axes, and aren't lines of a spectrum. Its quartiles are those of the wavenumbers among which its kinetic energy along that axis is shared once all atoms move. Inside the host's bands these are rough, since they rest mostly on the perfect crystal's force constants, and are no sharp lines. A small v is a vacancy.", "notes": ["In the search this charge was stable over less than 0.15 eV of Fermi levels in HSE06 and not stable in r²SCAN, so it may not occur in equilibrium."], "structure_in_r²SCAN": {"shape": "One F lies 0.51 Å from a 4-fold site of C, with 1 C at 1.31 Å.", "point_group": "C1", "atoms_Å": {"F#1": "0.000 0.000 0.000", "C#2": "-0.681 0.819 -0.755", "C#3": "-0.658 -1.277 1.339"}, "largest_force_left_eV/Å": 0.009}, "electrons_in_r²SCAN": {"net_spin_μB": 1, "moments_in_the_atoms'_spheres_μB": {"F#1": 0.07, "C#3": 0.45}, "least_gap_within_one_spin_at_the_k_point_eV": 0.44, "energies_of_other_net_spins_above_it_unrelaxed_eV": {"3 μB": 1.53}}, "top_of_the_host's_phonon_bands_in_r²SCAN": "1349 cm⁻¹, from the force constants of a perfect cell of 216 sites.", "local_modes": "In r²SCAN none was found about F#1, whose motion is shared among the host's own modes, or only weakly localised.", "light_atoms_in_r²SCAN": [{"atom": "F#1", "neighbours_Å": {"C#2": 1.305}, "principal_axes": [{"axis": "-0.57 0.58 -0.58", "force_constant_eV/Å²": 56.1, "own_wavenumber_cm⁻¹": 896, "quartiles_cm⁻¹": [420, 650, 1230]}, {"axis": "0.80 0.57 -0.21", "force_constant_eV/Å²": 11.2, "own_wavenumber_cm⁻¹": 401, "quartiles_cm⁻¹": [270, 270, 270]}, {"axis": "-0.21 0.58 0.79", "force_constant_eV/Å²": 8.2, "own_wavenumber_cm⁻¹": 343, "quartiles_cm⁻¹": [220, 220, 220]}]}], "own_wavenumber_of_F#1_along_its_stiffest_axis": {"by_method_cm⁻¹": {"r²SCAN": 896, "HSE06": 930, "PBEsol": 843, "RPBE": 847}, "methods'_range_as_%_of_their_mean": 9.9}, "bonds_by_method_Å": {"F#1–C#2": {"r²SCAN": 1.305, "HSE06": 1.296, "PBEsol": 1.319, "RPBE": 1.322}}, "host_crystal": {"primitive_cell_Å": ["0.0000 1.7799 -1.7799", "-1.7799 -1.7799 0.0000", "0.0000 1.7799 1.7799"], "supercell_matrices": {"96 sites": [[2, 4, 4], [0, 4, 1], [-2, 0, 3]]}}, "run_times": ["r²SCAN relaxation, force constants and local modes, in VASP, in the small cell (96 atoms): 1,405 s on 16 vCPUs (AMD EPYC).", "HSE06 relaxation and displacements, in VASP, in the small cell (96 atoms): 830 s on 32 vCPUs (Intel Xeon).", "PBEsol relaxation and displacements, in VASP, in the small cell (96 atoms): 649 s on 16 vCPUs (Intel Xeon).", "RPBE relaxation and displacements, in VASP, in the small cell (96 atoms): 793 s on 16 vCPUs (AMD EPYC).", "r²SCAN single point at another spin, in VASP, in the small cell (96 atoms): 136 s on 16 vCPUs (Intel Xeon)."]}